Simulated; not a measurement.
{"series": "Ordered monolayers: R–OH → RO* + ½ H₂; bare NiAl(110); 3.46 molecules per nm²", "what_changes": "the tail", "about": "These values are gathered from the members' own records, and the series may have further members that aren't given here. A pair of members is compared in the methods that have both. The methods disagree on it if two put it in opposite orders, each by more than any stated margin, and it's otherwise too close to tell if one is within that margin. Signs are counted likewise. A percentage is null where the mean size is within the margin. Agreement between methods doesn't show that they're right.", "quantities": [{"quantity": "the energy of the equation, per molecule, in eV", "methods_and_checks": ["Plane-wave PAW DFT in VASP 6.6.1, at 0 K with no vibrations. rev-vdW-DF2 relaxed the structures, and r²SCAN+rVV10, optB88-vdW and BEEF-vdW are single points on those. These calculations missed our marks against measured monolayers, as their changes of work function are off by 69 to 87%, mostly too negative, and their energies are unchecked. A second, harder search of 55 random layers found a packing over 0.1 eV lower for 3 of them, by up to 0.3 eV (16%). It moved their changes of work function, which depend strongly on the packing, by about 0.14 eV (12%) on average, and by up to 1.6 eV."], "members": [{"member": "R = phenyl", "rev-vdW-DF2": -1.11, "r²SCAN+rVV10": -1.05, "optB88-vdW": -1.32, "BEEF-vdW": -0.92}, {"member": "R = octyl", "rev-vdW-DF2": -1.49, "r²SCAN+rVV10": -1.44, "optB88-vdW": -1.81, "BEEF-vdW": -1.24}, {"member": "R = 1H,1H,2H,2H-perfluorodecyl", "rev-vdW-DF2": -1.56, "r²SCAN+rVV10": -1.73, "optB88-vdW": -2.13, "BEEF-vdW": -1.58}, {"member": "R = dodecyl", "rev-vdW-DF2": -1.81, "r²SCAN+rVV10": -1.78, "optB88-vdW": -2.26, "BEEF-vdW": -1.5}, {"member": "R = octadecyl", "rev-vdW-DF2": -2.35, "r²SCAN+rVV10": -2.3, "optB88-vdW": -3.01, "BEEF-vdW": -1.96}], "agreement": {"margin": 0.1, "all methods": {"on_each_member's_sign": {"agree": 5, "disagree": 0}, "on_each_pair's_order": {"agree": 8, "disagree": 0, "too_close_to_tell": 2}}, "r²SCAN+rVV10 against rev-vdW-DF2": {"on_each_member's_sign": {"agree": 5, "disagree": 0}, "on_each_pair's_order": {"agree": 8, "disagree": 0, "too_close_to_tell": 2}, "mean_difference": 0.004, "mean_absolute_difference_as_percent_of_the_mean_size": 4.3, "mean_absolute_difference_in_changes_between_members_as_percent_of_their_mean_size": 17.1}, "optB88-vdW against rev-vdW-DF2": {"on_each_member's_sign": {"agree": 5, "disagree": 0}, "on_each_pair's_order": {"agree": 9, "disagree": 0, "too_close_to_tell": 1}, "mean_difference": -0.442, "mean_absolute_difference_as_percent_of_the_mean_size": 26.6, "mean_absolute_difference_in_changes_between_members_as_percent_of_their_mean_size": 41.1}, "BEEF-vdW against rev-vdW-DF2": {"on_each_member's_sign": {"agree": 5, "disagree": 0}, "on_each_pair's_order": {"agree": 8, "disagree": 0, "too_close_to_tell": 2}, "mean_difference": 0.224, "mean_absolute_difference_as_percent_of_the_mean_size": 13.9, "mean_absolute_difference_in_changes_between_members_as_percent_of_their_mean_size": 33.6}}}, {"quantity": "the change of work function, in eV", "methods_and_checks": ["Plane-wave PAW DFT in VASP 6.6.1, at 0 K with no vibrations. rev-vdW-DF2 relaxed the structures, and r²SCAN+rVV10, optB88-vdW and BEEF-vdW are single points on those. These calculations missed our marks against measured monolayers, as their changes of work function are off by 69 to 87%, mostly too negative, and their energies are unchecked. A second, harder search of 55 random layers found a packing over 0.1 eV lower for 3 of them, by up to 0.3 eV (16%). It moved their changes of work function, which depend strongly on the packing, by about 0.14 eV (12%) on average, and by up to 1.6 eV."], "members": [{"member": "R = phenyl", "rev-vdW-DF2": -1.16, "r²SCAN+rVV10": -1.23, "optB88-vdW": -1.13, "BEEF-vdW": -1.07}, {"member": "R = octyl", "rev-vdW-DF2": -1.77, "r²SCAN+rVV10": -1.88, "optB88-vdW": -1.77, "BEEF-vdW": -1.71}, {"member": "R = 1H,1H,2H,2H-perfluorodecyl", "rev-vdW-DF2": 0.21, "r²SCAN+rVV10": 0.12, "optB88-vdW": 0.23, "BEEF-vdW": 0.3}, {"member": "R = dodecyl", "rev-vdW-DF2": -1.8, "r²SCAN+rVV10": -1.91, "optB88-vdW": -1.8, "BEEF-vdW": -1.73}, {"member": "R = octadecyl", "rev-vdW-DF2": -1.77, "r²SCAN+rVV10": -1.87, "optB88-vdW": -1.75, "BEEF-vdW": -1.71}], "agreement": {"margin": 0.3, "all methods": {"on_each_member's_sign": {"agree": 4, "disagree": 0, "too_close_to_tell": 1}, "on_each_pair's_order": {"agree": 7, "disagree": 0, "too_close_to_tell": 3}}, "r²SCAN+rVV10 against rev-vdW-DF2": {"on_each_member's_sign": {"agree": 4, "disagree": 0, "too_close_to_tell": 1}, "on_each_pair's_order": {"agree": 7, "disagree": 0, "too_close_to_tell": 3}, "mean_difference": -0.096, "mean_absolute_difference_as_percent_of_the_mean_size": 7.2, "mean_absolute_difference_in_changes_between_members_as_percent_of_their_mean_size": 2.2}, "optB88-vdW against rev-vdW-DF2": {"on_each_member's_sign": {"agree": 4, "disagree": 0, "too_close_to_tell": 1}, "on_each_pair's_order": {"agree": 7, "disagree": 0, "too_close_to_tell": 3}, "mean_difference": 0.014, "mean_absolute_difference_as_percent_of_the_mean_size": 1.0, "mean_absolute_difference_in_changes_between_members_as_percent_of_their_mean_size": 1.7}, "BEEF-vdW against rev-vdW-DF2": {"on_each_member's_sign": {"agree": 4, "disagree": 0, "too_close_to_tell": 1}, "on_each_pair's_order": {"agree": 7, "disagree": 0, "too_close_to_tell": 3}, "mean_difference": 0.074, "mean_absolute_difference_as_percent_of_the_mean_size": 5.5, "mean_absolute_difference_in_changes_between_members_as_percent_of_their_mean_size": 1.9}}}]}